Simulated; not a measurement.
{"material": "P6₃/mmc NiAs(10-11) on Immm Rb₂PtS₂(011)", "family": "metals on semiconductors and insulators", "design": {"substrate": "Rb2PtS2", "film": "NiAs", "fit": 1}, "method": "One abrupt interface between two stoichiometric slabs in vacuum, at 0 K, with the film strained to the substrate. Indices are on the axes of each space group's standard setting. Each crystal was relaxed beforehand in r²SCAN+rVV10 in VASP. The learned potential PET-MAD ranked its faces and endings, and with D3 chose the arrangement, and but for magnetic metals and some other magnets set the film's thinning and inner displacements and each slab's far face, which DFT holds as they are. r²SCAN+rVV10 in our DFT code (PAW, 480 eV, dipole correction) relaxed up to 6 Å on each side of the interface, and the same atoms of each slab alone, for up to three pairs of endings. The values are those of the pair with the highest work of separation less the cost of its two cuts, which is the potential's less what the bare slabs gain in DFT. Band edges are those of the unstrained bulk crystals in HSE06, plus any spin–orbit shift from r²SCAN in VASP, lined up by the atoms' potentials in each slab's middle, and followed to the interface along any field there.", "check_against_measurements": {"summary": "The barriers were compared with published measurements on 249 pairs, whatever face was measured and with a pair's two barriers related by its measured gap, and were 0.45 eV off for electrons and 0.53 for holes (root mean square), with the largest misses on wide gaps. Their differences between two substrates under one metal beat predicting none, though for electrons only narrowly without the gaps of over 5 eV, but those between two metals on one substrate didn't: they were 0.44 eV off against 0.38, though 70% of those measured at 0.2 eV or more had the right sign. The works were compared with those of 62 pairs, mostly from liquid drops on ceramics or glass and then raised by 28% (the median by which the solid metals' calculated surface energies exceed their liquids' measured surface tensions), and were 0.76 J/m² too high on average, most of all on nitrides, SiC and diamond, and their differences were worse than predicting none (1.04 against 0.54 J/m²). The dipole is unchecked. Where two metals' barriers were calculated to differ by 0.65 eV or more, the measured difference was typically a third of that, so a ranking of metals is the calculation's, and may not hold in real contacts. The 25 electron barriers that were calculated at 0.6 eV or less, with 1.5 eV or more for holes, were 0.5 eV too low on average. About a fifth of the library was added after this comparison: most of its magnets, ordered alloys and semimetals, every crystal of over 24 atoms, and those with Pr, Nd or a noble gas. Eleven electron barriers with those metals, seven of them Cr's, were then 0.77 eV off, or 0.43 without Cr on BN, which was 2.2 eV too low. Three more were stopped unfinished.", "properties": {"electron barrier": {"bar": "missed, with an error in a change of substrate of 0.63 eV, against a bar of 0.40 and 1.31 for predicting no change", "least_change_taken_as_resolved": "0.65 eV"}, "hole barrier": {"bar": "missed, with an error in a change of substrate of 0.80 eV, against a bar of 0.40 and 1.71 for predicting no change", "least_change_taken_as_resolved": "0.8 eV"}}, "failed": {"a barrier's change between two metals on one substrate": "an error of 0.44 eV, against a bar of 0.40 and 0.38 for predicting no change", "work of separation": "an error in a change of 1.04 J/m², against a bar of 0.45 and 0.54 for predicting no change"}}, "known_limit": "Against measurements of liquid metals on crystals with a gap, this method's works of separation did worse than predicting no change. They are those of ideal, clean faces, and can be many times the measured ones, above all on diamond, SiC and nitrides. Our DFT code often warns that a k-mesh, which is shifted off Γ, lacks the crystal's symmetry. For 107 bulk crystals with that warning, the HSE06 gaps were within 0.1 eV of VASP's. Its effect on the slabs is untested.", "warnings": ["Nothing tests how far the two crystals would react in time, or whether this interface could be grown. Other faces, endings or oxygen contents can give very different values."], "caution": "Some of these results are doubtful; see the notes after them.", "substrate": {"formula": "Rb2PtS2", "space_group": "Immm", "lattice_lengths_A": [3.641, 7.262, 9.792], "face": "(011)", "cells_in_the_ending": 1, "outer_planes_before_relaxing": "Rb, S at 0.6 Å, Pt at 1.8 Å", "on_the_relaxed_bare_face": "each element's outermost atom lies at a depth of 0.0 Å for Rb, 0.4 Å for S and 1.7 Å for Pt", "hse06_gap_eV": 2.41, "r2scan_rvv10_gap_without_spin_orbit_coupling_eV": 1.5, "spin_orbit_coupling_included": true, "bare_ionisation_energy_eV": 3.27, "bare_electron_affinity_eV": 0.86}, "film": {"formula": "NiAs", "space_group": "P6_3/mmc", "lattice_lengths_A": [3.593, 3.593, 4.999], "face": "(10-11)", "cells_in_the_ending": 1, "outer_planes_before_relaxing": "Ni, NiAs at 1.2 Å, As at 1.5 Å, Ni at 2.6 Å", "on_the_relaxed_bare_face": "each element's outermost atom lies at a depth of 0.0 Å for As and 0.5 Å for Ni", "note": "The lattice lengths are the unstrained crystal's, and the bare levels the strained film's.", "bare_work_function_eV": 4.99}, "fit": "1 cell of NiAs(10-11) on 1 of Rb₂PtS₂(011), with [1-210] along [100], in 22.2 Å² and 40 atoms; the film is strained by +3.5% and +1.3% in the plane and −1.9% along its normal", "values": {"electron_barrier_eV": 1.3, "hole_barrier_eV": 1.11, "work_of_separation_J_per_m2": 0.83, "shortest_distance_across_A": 2.23, "interface_dipole_eV": 2.83}, "standard_errors": {}, "definitions": {"electron_barrier_eV": "The substrate's conduction edge less the Fermi level.", "hole_barrier_eV": "The Fermi level less the substrate's valence edge.", "work_of_separation_J_per_m2": "The energy to part the interface into two relaxed slabs, with the film still strained.", "shortest_distance_across_A": "The shortest distance between an atom of the substrate and one of the film.", "interface_dipole_eV": "How far joining raises the film's levels against the substrate's, from where a common vacuum level puts them."}, "search": ["the learned potential PET-MAD, with D3's dispersion, relaxed 32 placings of 2 pairs of endings, and has a work of separation of 1.25 J/m² for this one", "Rb₂PtS₂ ends, before relaxing and in one cell of its face, in Rb, S at 0.6 Å, Pt at 1.8 Å", "NiAs ends, before relaxing and in one cell of its face, in Ni, NiAs at 1.2 Å, As at 1.5 Å, Ni at 2.6 Å"], "other_endings": ["in the same DFT with NiAs ending in NiAs, As at 0.4 Å, Ni at 1.5 Å, NiAs at 2.8 Å, which ranks 0.51 J/m² behind: electron barrier 0.95 eV, hole barrier 1.46 eV, dipole +3.29 eV and work of separation 0.71 J/m², with a bare work function of 5.09 eV for NiAs and Ni–S nearest across (its joined cell's furthest atom, of Rb, moved 0.50 Å)"], "bonding": "shortest distance across 2.23 Å (Ni–S, the film's atom first); contacts within 1.17 times their covalent radii and 0.7 Å of both atoms' shortest: Ni–S 4.5 per nm² at 2.23 Å, Ni–Rb 4.5 per nm² at 3.35 Å, As–Rb 9.0 per nm² at 3.41 Å", "structure": {"cell_A": [[3.642, 0.0, 0.0], [-1.821, 6.095, 0.0], [0.0, 0.0, 48.0]], "symbols": "Rb S Pt S Rb Rb S Pt S Rb Rb S Pt S Rb Rb S Pt S Rb As Ni As Ni As Ni As Ni As Ni As Ni As Ni As Ni As Ni As Ni", "substrate_atoms": 20, "positions_from_the_learned_potential_A": [[-0.0, 1.67, 6.82], [1.82, 4.38, 7.33], [-0.01, 5.28, 8.56], [-0.01, 0.12, 9.77], [1.82, 2.89, 10.38], [-0.0, 5.96, 12.59], [0.0, 2.63, 13.16], [1.82, 3.54, 14.39], [0.0, 4.45, 15.61], [0.0, 1.11, 16.18], [1.82, 4.19, 18.42], [1.82, 0.86, 18.99], [-0.0, 1.77, 20.22], [1.82, 2.68, 21.44], [0.0, 5.44, 22.02], [-0.0, 2.42, 24.22], [1.81, 5.23, 24.78], [-0.02, 6.06, 26.07], [-0.01, 0.8, 27.33], [1.81, 3.53, 27.66], [-0.01, 0.4, 41.18], [-0.01, 4.99, 40.76], [1.81, 3.51, 40.81], [1.82, 1.21, 39.73], [-0.0, 5.13, 38.51], [1.82, 3.45, 38.41], [-0.0, 1.74, 38.26], [1.82, 5.62, 37.04], [1.82, 3.4, 36.02], [-0.0, 1.74, 35.81], [1.82, 0.08, 35.61], [-0.0, 3.94, 34.58], [-0.0, 1.66, 33.43], [-0.0, 6.08, 33.18], [1.82, 4.42, 33.12], [1.81, 2.26, 31.99], [1.81, 0.01, 30.77], [1.81, 4.52, 30.83], [-0.01, 2.9, 30.49], [-0.01, 0.74, 29.55]], "relaxed_positions_A": [[-0.0, 1.67, 6.82], [1.82, 4.38, 7.33], [-0.01, 5.28, 8.56], [-0.01, 0.12, 9.77], [1.82, 2.89, 10.38], [0.0, 5.96, 12.59], [0.0, 2.63, 13.16], [1.82, 3.54, 14.39], [0.0, 4.45, 15.61], [0.0, 1.11, 16.18], [1.82, 4.19, 18.42], [1.82, 0.86, 18.99], [0.0, 1.77, 20.22], [1.82, 2.68, 21.44], [0.0, 5.44, 22.02], [-0.0, 2.42, 24.25], [1.82, 5.22, 24.79], [-0.0, 6.06, 26.07], [-0.0, 0.84, 27.32], [1.81, 3.56, 27.67], [-0.0, 0.35, 41.2], [-0.0, 4.94, 40.78], [1.82, 3.46, 40.83], [1.82, 1.16, 39.75], [0.01, 5.08, 38.53], [1.83, 3.4, 38.43], [0.0, 1.7, 38.28], [1.83, 5.58, 37.06], [1.83, 3.35, 36.04], [0.01, 1.69, 35.83], [1.83, 0.04, 35.63], [0.0, 3.9, 34.59], [-0.01, 1.64, 33.41], [-0.01, 6.07, 33.18], [1.82, 4.41, 33.15], [1.82, 2.24, 31.93], [1.81, 0.02, 30.73], [1.81, 4.55, 30.87], [-0.01, 2.94, 30.49], [-0.01, 0.8, 29.55]], "largest_force_eV_per_A": 0.016}, "notes_on_the_results": {"warnings": ["Alone, the slab of NiAs has rearranged, moving an atom of Ni by 2.1 Å. Its bare levels are that slab's, and the work is measured against it."]}, "run_times": ["structure search with the learned potential PET-MAD and D3 (40 atoms): 82 s on 16 vCPUs (AMD EPYC).", "r²SCAN+rVV10 potentials and edges of a bulk crystal in our DFT code (5 atoms): 21 s on 16 vCPUs (Intel Xeon).", "HSE06 band edges of a bulk crystal in our DFT code (5 atoms): 13 s on 16 vCPUs (AMD EPYC).", "r²SCAN+rVV10 relaxation of a slab in our DFT code, 5 runs (20 to 40 atoms): 61 to 194 s each on 16 vCPUs (AMD EPYC, Intel Xeon).", "r²SCAN+rVV10 single point of a slab in our DFT code, 5 runs (20 to 40 atoms): 21 to 93 s each on 16 vCPUs (AMD EPYC)."]}